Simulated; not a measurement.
{"formula": "CaAl4S7", "space_group": "Pmn2_1", "property": "band gap", "method": {"name": "HSE06, without phonons or spin–orbit coupling, but for the values that name the coupling", "program": "dft", "known_error": "In our tests on crystals other than halides to which it gave 4 to 6 eV, HSE06 missed 14 measured band gaps by 0.4 eV on average, nearly always too narrow, and 28 edges of absorption by as much, either way."}, "notes": ["HSE06's band edges were sought on its k-mesh, at points where the ground state's bands lie at or near their edges, and where its own levels pointed to a narrower gap. So a place that symmetry doesn't fix is usually taken from those bands, and is only rough.", "Coordinates of k are in the reciprocal axes of the conventional cell."], "caution": "The crystal's structure or ground state is in some doubt; see the notes after the results.", "structure": {"cell": {"a": 15.141, "b": 6.278, "c": 5.874}, "sites": [["Ca", "2a", 0, 0.0209, 0], ["Al", "4b", 0.1206, 0.6591, 0.4576], ["Al", "4b", 0.2449, 0.179, 0.4715], ["S", "2a", 0, 0.8483, 0.5534], ["S", "4b", 0.1178, 0.3222, 0.5705], ["S", "4b", 0.1235, 0.6953, 0.0758], ["S", "4b", 0.2535, 0.1712, 0.0809]], "relaxed_in": "r²SCAN", "starting_structure": "a guess, made by putting other elements into a known structure and scaling its cell"}, "values": {"band_gap_eV": 4.35, "gap_type": "indirect", "valence_top_at": "near k = (0, 0, 0.4)", "conduction_bottom_at": "Γ", "least_direct_gap_eV": 4.49, "least_direct_gap_at": "Γ", "band_gap_with_spin_orbit_eV": 4.35}, "ground_state": {"method": "r²SCAN", "program": "dft", "energy_above_hull_meV_per_atom": 67, "band_gap_eV": 3.85, "magnetic_order": "none"}, "notes_on_the_results": {"notes": ["Spin–orbit coupling doesn't change the gap in r²SCAN on this structure, and so is taken not to change HSE06's.", "The remaining notes are on the crystal's structure and ground state.", "The crystal's relaxation moved far from the starting structure.", "Another structure of this formula, one built by analogy with a form of BaAl₄S₇, in space group Pmn2_1 too but with its atoms arranged differently, lies 15 meV per atom below the crystal."]}, "run_times": {"this_property": ["HSE06 single point with band energies (24 atoms, 12 k-points, bands at 9 k-points): 30 s on 16 vCPUs (AMD EPYC).", "r²SCAN+SOC single point with band energies (24 atoms, 18 k-points, with a search for the band edges over many further k-points): 2.1 min on 16 vCPUs (AMD EPYC).", "Together these used 42 vCPU-minutes.", "Of these, the runs added for a study of the band edges with spin–orbit coupling (methods run: r²SCAN+SOC) used 34 vCPU-minutes.", "A calculation may also rest on runs that weren't added for it."]}}